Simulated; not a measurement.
{"material": "Fm-3m HfN(100) on P-1 In₄Sn₃O₁₂(01-1)", "family": "metals on semiconductors and insulators", "design": {"substrate": "In4Sn3O12", "film": "HfN", "fit": 1}, "method": "One abrupt interface between two stoichiometric slabs in vacuum, at 0 K, with the film strained to the substrate. Indices are on the axes of each space group's standard setting. Each crystal was relaxed beforehand in r²SCAN+rVV10 in VASP. The learned potential PET-MAD ranked its faces and endings, and with D3 chose the arrangement, and but for magnetic metals and some other magnets set the film's thinning and inner displacements and each slab's far face, which DFT holds as they are. r²SCAN+rVV10 in our DFT code (PAW, 480 eV, dipole correction) relaxed up to 6 Å on each side of the interface, and the same atoms of each slab alone, for up to three pairs of endings. The values are those of the pair with the highest work of separation less the cost of its two cuts, which is the potential's less what the bare slabs gain in DFT. Band edges are those of the unstrained bulk crystals in HSE06, plus any spin–orbit shift from r²SCAN in VASP, lined up by the atoms' potentials in each slab's middle, and followed to the interface along any field there.", "check_against_measurements": {"summary": "The barriers were compared with published measurements on 249 pairs, whatever face was measured and with a pair's two barriers related by its measured gap, and were 0.45 eV off for electrons and 0.53 for holes (root mean square), with the largest misses on wide gaps. Their differences between two substrates under one metal beat predicting none, though for electrons only narrowly without the gaps of over 5 eV, but those between two metals on one substrate didn't: they were 0.44 eV off against 0.38, though 70% of those measured at 0.2 eV or more had the right sign. The works were compared with those of 62 pairs, mostly from liquid drops on ceramics or glass and then raised by 28% (the median by which the solid metals' calculated surface energies exceed their liquids' measured surface tensions), and were 0.76 J/m² too high on average, most of all on nitrides, SiC and diamond, and their differences were worse than predicting none (1.04 against 0.54 J/m²). The dipole is unchecked. Where two metals' barriers were calculated to differ by 0.65 eV or more, the measured difference was typically a third of that, so a ranking of metals is the calculation's, and may not hold in real contacts. The 25 electron barriers that were calculated at 0.6 eV or less, with 1.5 eV or more for holes, were 0.5 eV too low on average. About a fifth of the library was added after this comparison: most of its magnets, ordered alloys and semimetals, every crystal of over 24 atoms, and those with Pr, Nd or a noble gas. Eleven electron barriers with those metals, seven of them Cr's, were then 0.77 eV off, or 0.43 without Cr on BN, which was 2.2 eV too low. Three more were stopped unfinished.", "properties": {"electron barrier": {"bar": "missed, with an error in a change of substrate of 0.63 eV, against a bar of 0.40 and 1.31 for predicting no change", "least_change_taken_as_resolved": "0.65 eV"}, "hole barrier": {"bar": "missed, with an error in a change of substrate of 0.80 eV, against a bar of 0.40 and 1.71 for predicting no change", "least_change_taken_as_resolved": "0.8 eV"}}, "failed": {"a barrier's change between two metals on one substrate": "an error of 0.44 eV, against a bar of 0.40 and 0.38 for predicting no change", "work of separation": "an error in a change of 1.04 J/m², against a bar of 0.45 and 0.54 for predicting no change"}}, "known_limit": "Against measurements of liquid metals on crystals with a gap, this method's works of separation did worse than predicting no change. They are those of ideal, clean faces, and can be many times the measured ones, above all on diamond, SiC and nitrides.", "warnings": ["Only those faces of In₄Sn₃O₁₂ that have small cells were tried, so it may have one of lower energy.", "In₄Sn₃O₁₂ is an ordered cell, which stands for a crystal whose mixed atoms are usually disordered.", "Nothing tests how far the two crystals would react in time, or whether this interface could be grown. Other faces, endings or oxygen contents can give very different values."], "caution": "Some of these results are doubtful; see the notes after them.", "substrate": {"formula": "In4Sn3O12", "space_group": "P-1", "lattice_lengths_A": [6.178, 6.266, 12.492], "face": "(01-1)", "cells_in_the_ending": 1, "outer_planes_before_relaxing": "O₄, O₂ at 0.6 Å, InSn₃ at 0.9 Å, In₃O at 1.2 Å", "on_the_relaxed_bare_face": "each element's outermost atom lies at a depth of 0.0 Å for O, 0.8 Å for In and 1.0 Å for Sn", "hse06_gap_eV": 2.78, "r2scan_rvv10_gap_without_spin_orbit_coupling_eV": 1.78, "spin_orbit_coupling_included": true, "bare_ionisation_energy_eV": 8.23, "bare_electron_affinity_eV": 5.45}, "film": {"formula": "HfN", "space_group": "Fm-3m", "lattice_lengths_A": [4.514, 4.514, 4.514], "face": "(100)", "cells_in_the_ending": 1, "outer_planes_before_relaxing": "HfN, HfN at 2.3 Å", "on_the_relaxed_bare_face": "each element's outermost atom lies at a depth of 0.0 Å for N and 0.2 Å for Hf", "note": "The lattice lengths are the unstrained crystal's, and the bare levels the strained film's.", "bare_work_function_eV": 2.2}, "fit": "8 cells of HfN(100) on 1 of In₄Sn₃O₁₂(01-1), with [01-1] along [100], in 78.2 Å² and 248 atoms; the film is strained by −0.9% and −3.2% in the plane and +0.8% along its normal", "values": {"electron_barrier_eV": -0.57, "hole_barrier_eV": 3.35, "work_of_separation_J_per_m2": 3.42, "shortest_distance_across_A": 1.94, "interface_dipole_eV": -2.68}, "standard_errors": {"work_of_separation_J_per_m2": 0.1, "electron_barrier_eV": 0.6, "hole_barrier_eV": 0.6, "interface_dipole_eV": 0.62, "shortest_distance_across_A": 0.03}, "definitions": {"electron_barrier_eV": "The substrate's conduction edge less the Fermi level.", "hole_barrier_eV": "The Fermi level less the substrate's valence edge.", "work_of_separation_J_per_m2": "The energy to part the interface into two relaxed slabs, with the film still strained.", "shortest_distance_across_A": "The shortest distance between an atom of the substrate and one of the film.", "interface_dipole_eV": "How far joining raises the film's levels against the substrate's, from where a common vacuum level puts them.", "standard_errors": "Rough allowances for tied endings, a field in a slab, charge in r²SCAN's bands or a semimetal's gap on the k-mesh. They aren't statistical, and leave out the method's own error."}, "search": ["the learned potential PET-MAD, with D3's dispersion, relaxed 32 placings of 2 pairs of endings, and has a work of separation of 3.07 J/m² for this one", "In₄Sn₃O₁₂ ends, before relaxing and in one cell of its face, in O₄, O₂ at 0.6 Å, InSn₃ at 0.9 Å, In₃O at 1.2 Å", "HfN ends, before relaxing and in one cell of its face, in HfN, HfN at 2.3 Å"], "other_endings": ["in the same DFT with In₄Sn₃O₁₂ ending in O₂, O₃ at 0.4 Å, In₃O at 0.9 Å, InSn₃ at 1.2 Å, which ranks 0.22 J/m² behind: electron barrier −0.96 eV, hole barrier 3.74 eV, dipole −2.20 eV and work of separation 3.22 J/m², with a bare ionisation energy of 8.14 eV for In₄Sn₃O₁₂ and Hf–O nearest across (its joined cell's furthest atom, of O, moved 1.81 Å; less sure, for charge in r²SCAN's own bands, a negative barrier and a rearranged joined cell)", "another pair of endings ties with the first, in this ranking or in the potential's alone, so its values could have come first"], "bonding": "shortest distance across 1.94 Å (Hf–O, the film's atom first); contacts within 1.17 times their covalent radii and 0.7 Å of both atoms' shortest: Hf–O 9.0 per nm² at 1.94–2.28 Å, Hf–Sn 2.6 per nm² at 2.98–3.22 Å", "structure": {"cell_A": [[6.178, 0.0, 0.0], [-3.084, 12.652, 0.0], [0.0, 0.0, 50.4]], "symbols": "O O O O O O In Sn Sn Sn In In In O O O O O O O O O O O O In In In Sn Sn Sn In O O O O O O O O O O O O In Sn Sn Sn In In In O O O O O O O O O O O O In In In Sn Sn Sn In O O O O O O O O O O O O In Sn Sn Sn In In In O O O O O O O O O O O O In In In Sn Sn Sn In O O O O O O O O O O O O In Sn Sn Sn In In In O O O O O O O O O O O O In In In Sn Sn Sn In O O O O O O Hf N Hf N Hf N Hf N Hf N Hf N Hf N Hf N Hf N Hf N Hf N Hf N Hf N Hf N Hf N Hf N Hf N Hf N Hf N Hf N Hf N Hf N Hf N Hf N Hf N Hf N Hf N Hf N Hf N Hf N Hf N Hf N Hf N Hf N Hf N Hf N Hf N Hf N Hf N Hf N Hf N Hf N Hf N Hf N Hf N Hf N Hf N Hf N", "substrate_atoms": 152, "positions_from_the_learned_potential_A": [[-0.54, 9.84, 6.99], [2.55, 8.16, 7.19], [2.65, 11.39, 7.41], [-0.32, 6.12, 7.24], [-0.23, 3.13, 7.46], [2.62, 4.43, 7.5], [-1.49, 8.03, 7.78], [-1.58, 11.31, 8.02], [4.68, 4.65, 8.0], [1.66, 2.68, 8.03], [1.66, 6.46, 8.05], [5.01, 0.62, 8.12], [1.42, 9.78, 8.06], [1.01, 0.75, 7.87], [3.59, 2.14, 8.47], [0.28, 11.83, 8.65], [3.77, 6.38, 8.84], [-2.11, 9.63, 9.08], [0.41, 8.1, 9.05], [4.87, 4.27, 9.98], [1.38, 2.7, 10.04], [1.46, 5.96, 10.22], [5.05, 0.69, 10.28], [1.71, 10.18, 10.35], [-1.81, 11.83, 10.52], [3.82, 2.56, 10.7], [0.4, 11.73, 10.81], [3.54, 6.0, 10.93], [3.61, 9.85, 11.0], [0.72, 7.9, 11.05], [0.68, 1.05, 11.14], [0.52, 4.42, 11.23], [2.8, 7.98, 11.36], [-0.61, 9.43, 11.56], [-0.72, 6.42, 11.71], [2.7, 1.1, 11.75], [2.88, 4.14, 11.88], [-0.46, 2.64, 11.97], [0.62, 11.61, 12.92], [3.42, 10.1, 13.02], [0.54, 0.47, 13.13], [0.84, 7.83, 13.19], [0.72, 4.87, 13.37], [3.47, 6.27, 13.6], [-0.4, 9.86, 13.69], [2.54, 0.57, 13.8], [-0.62, 6.39, 13.82], [2.65, 4.39, 13.91], [2.73, 8.27, 14.0], [-0.27, 2.49, 14.05], [2.48, 11.67, 14.16], [1.9, 2.48, 14.23], [4.56, 4.04, 14.52], [4.38, 0.96, 14.56], [-1.37, 8.28, 14.64], [-1.15, 11.54, 14.87], [1.44, 9.92, 14.97], [-0.31, 6.17, 15.83], [2.28, 4.56, 15.93], [2.5, 7.82, 16.15], [-0.16, 2.48, 16.23], [2.75, 12.05, 16.28], [2.31, 0.96, 16.56], [4.83, 4.43, 16.64], [4.49, 0.95, 16.74], [-1.59, 7.83, 16.8], [-1.52, 11.71, 16.89], [1.75, 9.7, 16.97], [1.67, 2.87, 17.0], [1.53, 6.24, 17.11], [-2.34, 9.83, 17.2], [0.42, 11.22, 17.43], [0.3, 8.26, 17.6], [3.68, 2.97, 17.66], [3.89, 5.99, 17.78], [0.52, 4.49, 17.87], [4.71, 0.8, 18.83], [-1.75, 11.94, 18.92], [1.55, 2.31, 19.04], [1.85, 9.67, 19.09], [1.73, 6.72, 19.27], [-1.7, 8.11, 19.5], [0.61, 11.7, 19.59], [3.56, 2.41, 19.7], [0.39, 8.24, 19.73], [3.66, 6.23, 19.81], [-2.44, 10.11, 19.9], [0.74, 4.33, 19.96], [0.39, 0.86, 20.06], [2.91, 4.32, 20.14], [-0.6, 5.89, 20.42], [5.39, 2.8, 20.47], [-0.36, 10.12, 20.55], [2.94, 0.73, 20.77], [2.45, 11.76, 20.87], [0.7, 8.02, 21.73], [3.29, 6.4, 21.83], [3.52, 9.66, 22.06], [0.85, 4.32, 22.14], [0.67, 1.24, 22.18], [3.33, 2.81, 22.47], [-0.33, 6.27, 22.54], [-0.68, 2.8, 22.65], [-0.58, 9.67, 22.7], [2.58, 0.9, 22.79], [2.76, 11.54, 22.88], [2.68, 4.72, 22.9], [2.54, 8.08, 23.01], [-1.33, 11.67, 23.1], [4.51, 0.41, 23.33], [1.31, 10.11, 23.51], [4.69, 4.82, 23.57], [-1.28, 7.83, 23.68], [1.53, 6.33, 23.78], [-0.53, 2.64, 24.75], [2.42, 1.13, 24.87], [2.59, 4.1, 24.98], [2.84, 11.5, 25.01], [2.73, 8.57, 25.25], [-0.69, 9.95, 25.5], [4.66, 0.9, 25.5], [4.55, 4.28, 25.63], [1.39, 10.09, 25.6], [-1.5, 8.04, 25.69], [-1.42, 11.95, 25.74], [1.76, 6.22, 25.82], [1.33, 2.69, 25.86], [3.89, 6.2, 25.87], [0.37, 7.72, 26.36], [0.27, 4.66, 26.31], [0.68, 11.97, 26.55], [4.14, 2.57, 26.93], [0.38, 0.9, 26.67], [1.65, 9.8, 27.66], [-1.81, 8.09, 27.86], [-1.63, 11.54, 27.92], [1.81, 6.23, 28.01], [1.56, 2.88, 28.01], [4.35, 4.86, 28.06], [0.56, 8.07, 28.47], [0.34, 4.71, 28.43], [0.47, 11.38, 28.6], [3.54, 3.08, 28.83], [0.71, 0.9, 28.68], [3.6, 6.48, 29.03], [3.58, 9.87, 28.65], [2.86, 0.34, 29.74], [-0.39, 3.37, 29.82], [2.4, 11.23, 29.97], [-0.21, 6.53, 29.74], [-0.45, 9.7, 29.73], [2.4, 8.52, 29.95], [1.07, 1.83, 43.18], [5.71, 0.25, 43.41], [5.7, 0.25, 41.01], [1.07, 1.83, 41.02], [1.07, 1.83, 38.74], [5.7, 0.25, 38.74], [5.7, 0.25, 36.46], [1.07, 1.83, 36.49], [1.07, 1.8, 34.2], [5.71, 0.24, 34.09], [5.69, 0.11, 31.51], [1.09, 1.79, 31.95], [4.16, 1.83, 43.18], [2.62, 0.25, 43.41], [2.61, 0.25, 41.01], [4.16, 1.83, 41.02], [4.16, 1.83, 38.74], [2.61, 0.25, 38.74], [2.61, 0.25, 36.46], [4.16, 1.83, 36.5], [4.18, 1.8, 34.2], [2.61, 0.24, 34.13], [2.63, 0.28, 31.72], [4.21, 1.78, 31.98], [1.08, 4.99, 43.18], [-0.47, 3.41, 43.41], [-0.47, 3.41, 41.01], [1.07, 4.99, 41.02], [1.07, 4.99, 38.74], [-0.47, 3.41, 38.74], [-0.47, 3.41, 36.45], [1.07, 4.99, 36.5], [1.08, 5.0, 34.21], [-0.46, 3.4, 34.14], [-0.43, 3.37, 31.74], [1.11, 5.0, 31.95], [4.16, 4.99, 43.18], [2.62, 3.41, 43.41], [2.62, 3.41, 41.01], [4.16, 4.99, 41.02], [4.16, 4.99, 38.74], [2.61, 3.41, 38.74], [2.62, 3.41, 36.43], [4.17, 4.99, 36.5], [4.17, 5.0, 34.22], [2.63, 3.4, 34.09], [2.66, 3.43, 31.92], [4.18, 4.98, 32.0], [1.08, 8.16, 43.18], [-0.47, 6.57, 43.41], [-0.47, 6.57, 41.01], [1.08, 8.15, 41.02], [1.07, 8.16, 38.74], [-0.47, 6.57, 38.74], [-0.47, 6.57, 36.46], [1.07, 8.15, 36.52], [1.07, 8.16, 34.24], [-0.47, 6.58, 34.13], [-0.48, 6.55, 31.73], [1.0, 8.16, 32.08], [4.17, 8.16, 43.18], [2.62, 6.57, 43.41], [2.62, 6.57, 41.01], [4.16, 8.15, 41.02], [4.16, 8.16, 38.74], [2.62, 6.57, 38.74], [2.62, 6.57, 36.45], [4.16, 8.15, 36.51], [4.15, 8.16, 34.22], [2.62, 6.58, 34.07], [2.61, 6.68, 31.76], [4.17, 8.18, 32.03], [1.08, 11.32, 43.18], [-0.47, 9.74, 43.41], [-0.47, 9.74, 41.01], [1.08, 11.32, 41.02], [1.07, 11.32, 38.74], [-0.47, 9.74, 38.74], [-0.48, 9.74, 36.47], [1.07, 11.32, 36.51], [1.07, 11.32, 34.23], [-0.48, 9.74, 34.15], [-0.52, 9.73, 31.77], [1.01, 11.31, 32.07], [-2.01, 11.32, 43.18], [2.62, 9.74, 43.41], [2.62, 9.74, 41.01], [-2.01, 11.32, 41.02], [-2.02, 11.32, 38.74], [2.62, 9.74, 38.74], [2.62, 9.74, 36.47], [-2.01, 11.32, 36.49], [-2.03, 11.32, 34.21], [2.61, 9.74, 34.11], [2.52, 9.75, 31.59], [-2.01, 11.32, 31.99]], "relaxed_positions_A": [[-0.54, 9.84, 6.99], [2.55, 8.16, 7.19], [2.65, 11.39, 7.41], [-0.32, 6.12, 7.24], [-0.23, 3.13, 7.46], [2.62, 4.43, 7.5], [-1.49, 8.03, 7.78], [-1.58, 11.31, 8.02], [4.68, 4.65, 8.0], [1.66, 2.68, 8.03], [1.66, 6.46, 8.05], [5.01, 0.62, 8.12], [1.42, 9.78, 8.06], [1.01, 0.75, 7.87], [3.59, 2.14, 8.47], [0.28, 11.83, 8.65], [3.77, 6.38, 8.84], [-2.11, 9.63, 9.08], [0.41, 8.1, 9.05], [4.87, 4.27, 9.98], [1.38, 2.7, 10.04], [1.46, 5.96, 10.22], [5.05, 0.69, 10.28], [1.71, 10.18, 10.35], [-1.81, 11.83, 10.52], [3.82, 2.56, 10.7], [0.4, 11.73, 10.81], [3.54, 6.0, 10.93], [3.61, 9.85, 11.0], [0.72, 7.9, 11.05], [0.68, 1.05, 11.14], [0.52, 4.42, 11.23], [2.8, 7.98, 11.36], [-0.61, 9.43, 11.56], [-0.72, 6.42, 11.71], [2.7, 1.1, 11.75], [2.88, 4.14, 11.88], [-0.46, 2.64, 11.97], [0.62, 11.61, 12.92], [3.42, 10.1, 13.02], [0.54, 0.47, 13.13], [0.84, 7.83, 13.19], [0.72, 4.87, 13.37], [3.47, 6.27, 13.6], [-0.4, 9.86, 13.69], [2.54, 0.57, 13.8], [-0.62, 6.39, 13.82], [2.65, 4.39, 13.91], [2.73, 8.27, 14.0], [-0.27, 2.49, 14.05], [2.48, 11.67, 14.16], [1.9, 2.48, 14.23], [4.56, 4.04, 14.52], [4.38, 0.96, 14.56], [-1.37, 8.28, 14.64], [-1.15, 11.54, 14.87], [1.44, 9.92, 14.97], [-0.31, 6.17, 15.83], [2.28, 4.56, 15.93], [2.5, 7.82, 16.15], [-0.16, 2.48, 16.23], [2.75, 12.05, 16.28], [2.31, 0.96, 16.56], [4.83, 4.43, 16.64], [4.49, 0.95, 16.74], [-1.59, 7.83, 16.8], [-1.52, 11.71, 16.89], [1.75, 9.7, 16.97], [1.67, 2.87, 17.0], [1.53, 6.24, 17.11], [-2.34, 9.83, 17.2], [0.42, 11.22, 17.43], [0.3, 8.26, 17.6], [3.68, 2.97, 17.66], [3.89, 5.99, 17.78], [0.52, 4.49, 17.87], [4.71, 0.8, 18.83], [-1.75, 11.94, 18.92], [1.55, 2.31, 19.04], [1.85, 9.67, 19.09], [1.73, 6.72, 19.27], [-1.7, 8.11, 19.5], [0.61, 11.7, 19.59], [3.56, 2.41, 19.7], [0.39, 8.24, 19.73], [3.66, 6.23, 19.81], [-2.44, 10.11, 19.9], [0.74, 4.33, 19.96], [0.39, 0.86, 20.06], [2.91, 4.32, 20.14], [-0.6, 5.89, 20.42], [5.39, 2.8, 20.47], [-0.36, 10.12, 20.55], [2.94, 0.73, 20.77], [2.45, 11.76, 20.87], [0.7, 8.02, 21.73], [3.29, 6.4, 21.83], [3.52, 9.66, 22.06], [0.85, 4.32, 22.14], [0.67, 1.24, 22.18], [3.33, 2.81, 22.47], [-0.33, 6.27, 22.54], [-0.68, 2.8, 22.65], [-0.58, 9.67, 22.7], [2.58, 0.9, 22.79], [2.76, 11.54, 22.88], [2.68, 4.72, 22.9], [2.54, 8.08, 23.01], [-1.33, 11.67, 23.1], [4.51, 0.41, 23.33], [1.31, 10.11, 23.51], [4.69, 4.82, 23.57], [-1.28, 7.83, 23.68], [1.53, 6.33, 23.78], [-0.54, 2.66, 24.75], [2.41, 1.15, 24.85], [2.59, 4.1, 24.97], [2.85, 11.5, 25.0], [2.73, 8.58, 25.22], [-0.7, 9.97, 25.46], [4.66, 0.92, 25.52], [4.55, 4.29, 25.65], [1.38, 10.1, 25.6], [-1.51, 8.06, 25.7], [-1.43, 11.97, 25.77], [1.75, 6.24, 25.84], [1.33, 2.7, 25.87], [3.88, 6.21, 25.83], [0.37, 7.75, 26.35], [0.26, 4.68, 26.31], [0.67, 11.99, 26.53], [4.13, 2.59, 26.92], [0.38, 0.92, 26.68], [1.64, 9.83, 27.62], [-1.82, 8.1, 27.84], [-1.6, 11.56, 27.92], [1.8, 6.26, 28.01], [1.57, 2.89, 28.02], [4.33, 4.9, 28.05], [0.58, 8.11, 28.49], [0.33, 4.74, 28.45], [0.51, 11.41, 28.62], [3.56, 3.11, 28.84], [0.72, 0.93, 28.71], [3.6, 6.53, 29.05], [3.58, 9.93, 28.62], [2.85, 0.38, 29.73], [-0.43, 3.36, 29.8], [2.38, 11.3, 29.94], [-0.24, 6.55, 29.74], [-0.45, 9.71, 29.73], [2.39, 8.61, 29.85], [1.07, 1.79, 43.19], [5.71, 0.21, 43.42], [5.7, 0.21, 41.02], [1.07, 1.79, 41.03], [1.07, 1.79, 38.75], [5.7, 0.21, 38.75], [5.7, 0.2, 36.44], [1.07, 1.79, 36.52], [1.06, 1.76, 34.21], [5.7, 0.2, 34.06], [5.7, 0.09, 31.55], [1.08, 1.76, 31.95], [4.16, 1.79, 43.19], [2.62, 0.21, 43.42], [2.61, 0.21, 41.02], [4.16, 1.79, 41.03], [4.16, 1.79, 38.75], [2.61, 0.21, 38.75], [2.61, 0.21, 36.44], [4.16, 1.79, 36.53], [4.18, 1.76, 34.21], [2.61, 0.2, 34.1], [2.63, 0.23, 31.73], [4.2, 1.75, 31.98], [1.08, 4.95, 43.19], [-0.47, 3.37, 43.42], [-0.47, 3.37, 41.02], [1.07, 4.95, 41.03], [1.07, 4.95, 38.75], [-0.47, 3.37, 38.75], [-0.47, 3.36, 36.43], [1.07, 4.95, 36.53], [1.07, 4.95, 34.23], [-0.46, 3.36, 34.12], [-0.44, 3.33, 31.75], [1.1, 4.95, 31.95], [4.16, 4.95, 43.19], [2.62, 3.37, 43.42], [2.62, 3.37, 41.02], [4.16, 4.95, 41.03], [4.16, 4.95, 38.75], [2.61, 3.37, 38.75], [2.62, 3.37, 36.4], [4.17, 4.95, 36.54], [4.18, 4.95, 34.23], [2.62, 3.36, 34.08], [2.65, 3.38, 31.92], [4.18, 4.94, 32.01], [1.08, 8.11, 43.19], [-0.47, 6.53, 43.42], [-0.47, 6.53, 41.02], [1.07, 8.11, 41.03], [1.07, 8.11, 38.75], [-0.47, 6.53, 38.75], [-0.47, 6.53, 36.43], [1.07, 8.12, 36.54], [1.06, 8.13, 34.24], [-0.47, 6.54, 34.11], [-0.46, 6.52, 31.75], [1.03, 8.12, 32.05], [4.16, 8.11, 43.19], [2.62, 6.53, 43.42], [2.62, 6.53, 41.02], [4.16, 8.11, 41.03], [4.16, 8.11, 38.75], [2.62, 6.53, 38.75], [2.62, 6.54, 36.42], [4.16, 8.12, 36.53], [4.15, 8.13, 34.23], [2.62, 6.53, 34.08], [2.63, 6.58, 31.87], [4.16, 8.14, 32.01], [1.08, 11.28, 43.19], [-0.47, 9.7, 43.42], [-0.47, 9.69, 41.02], [1.08, 11.28, 41.03], [1.07, 11.28, 38.75], [-0.47, 9.7, 38.75], [-0.47, 9.7, 36.44], [1.07, 11.28, 36.53], [1.07, 11.28, 34.22], [-0.49, 9.7, 34.13], [-0.52, 9.69, 31.77], [1.01, 11.27, 32.06], [-2.01, 11.28, 43.19], [2.62, 9.7, 43.42], [2.62, 9.69, 41.02], [-2.01, 11.28, 41.03], [-2.02, 11.28, 38.75], [2.62, 9.7, 38.75], [2.61, 9.7, 36.45], [-2.02, 11.28, 36.52], [-2.03, 11.28, 34.21], [2.61, 9.7, 34.09], [2.52, 9.7, 31.56], [-2.02, 11.27, 31.98]], "largest_force_eV_per_A": 0.027}, "notes_on_the_results": {"warnings": ["The Fermi level has reached r²SCAN's own conduction band, whose carriers hold it back, so the barriers are less sure. The edges are read just behind the relaxed atoms.", "A negative barrier's size isn't reliable, since the edges were corrected after the charge had settled, and the k-mesh misses the band's extremum. It means that there is little or no barrier, and that the other is about the gap.", "The joined cell has rearranged, moving an atom of O in In₄Sn₃O₁₂ by 1.3 Å, and another search could end elsewhere.", "The crystals have begun to react or mix, and the values include that. These atoms have lost at least half of their shortest bonds to their own crystal, and are bonded to the other: 1 O of In₄Sn₃O₁₂ (from Sn to Hf)."]}, "run_times": ["structure search with the learned potential PET-MAD and D3 (248 atoms): 953 s on 16 vCPUs (AMD EPYC).", "r²SCAN+rVV10 potentials and edges of a bulk crystal in our DFT code (38 atoms): 14 s on 16 vCPUs (AMD EPYC).", "HSE06 band edges of a bulk crystal in our DFT code (38 atoms): 17 s on 60 vCPUs (AMD EPYC).", "r²SCAN+rVV10 relaxation of a slab in our DFT code, 5 runs (96 to 248 atoms): 161 to 3,390 s each on 16 vCPUs (AMD EPYC, Intel Xeon).", "r²SCAN+rVV10 single point of a slab in our DFT code, 4 runs (152 to 248 atoms): 120 to 1,017 s each on 60 vCPUs (Intel Xeon).", "r²SCAN+rVV10 single point of a slab in our DFT code (96 atoms): 112 s on 16 vCPUs (Intel Xeon)."]}